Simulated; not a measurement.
{"formula": "Ru2SnP", "space_group": "Pmmn", "property": "plasma frequency and Fermi velocity", "method": {"name": "r²SCAN", "program": "The DFT code and BoltzTraP2 26.3.1", "known_error": "In our tests on 28 metals, its plasma frequencies missed the measured ones by 13% in the median and were mostly too high, most of all in the magnets Fe and FeSn, at 1.7 and 2.6 times the measured."}, "notes": ["BoltzTraP2 interpolated the bands from 660 irreducible k-points. The sums over the Fermi surface are at 300 K, without spin–orbit coupling. The plasma frequency is Drude's, unscreened. All electrons are taken to have one mean free path λ, which isn't calculated. Correlations that make electrons heavier are left out."], "structure": {"origin_choice": 2, "cell": {"a": 3.464, "b": 5.766, "c": 6.461}, "sites": [["Ru", "4e", 0.25, 0.0067, 0.1873], ["Sn", "2a", 0.25, 0.25, 0.5596], ["P", "2b", 0.25, 0.75, 0.9076]], "relaxed_in": "r²SCAN", "starting_structure": "a guess, made by putting other elements into another crystal's structure, and relaxing or resizing it with learned potentials"}, "values": {"plasma_frequency_eV": 3.55, "rms_fermi_velocity_1e5_m_per_s": 3.83, "resistivity_times_mean_free_path_1e-16_ohm_m2": 16.6, "lowest_plasma_frequency_eV": 3.18, "highest_plasma_frequency_eV": 3.97, "resistivity_times_mean_free_path_along_best_axis_1e-16_ohm_m2": 12.7, "resistivity_times_mean_free_path_along_worst_axis_1e-16_ohm_m2": 20.2}, "ground_state": {"method": "r²SCAN", "program": "dft", "energy_above_hull_meV_per_atom": 0, "magnetic_order": "none"}, "notes_on_the_results": {"notes": ["The plasma frequency is 3.97 eV along a, 3.45 along b and 3.18 along c, with a root mean square of 3.55. On their own k-mesh, these sums have 0.53 states per eV and atom at the Fermi level.", "The resistivity times λ is 12.7 × 10⁻¹⁶ Ω m² along a, 19.0 along b and 20.2 along c, with a harmonic mean of 16.6."]}, "run_times": {"this_property": ["r²SCAN single point with band energies (8 atoms, 360 k-points, bands at 112 k-points): 14 s on 4 vCPUs (AMD EPYC).", "r²SCAN single point with band energies, 4 runs (8 atoms, 360 k-points): from 11 s (bands at 320 k-points) to 17 s (bands at 660 k-points) on 16 vCPUs (AMD EPYC), summing to 52 s.", "BoltzTraP2, band interpolation and Boltzmann transport, 3 runs (8 atoms, 6 bands): from 5 s (112 irreducible k-points) to 6 s (660 irreducible k-points) on 4 vCPUs (AMD EPYC), summing to 16 s.", "Together these used 16 vCPU-minutes."]}}